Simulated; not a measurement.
{"title": "Electromigration barriers: the Al antisite with a vacancy in Pd2Al3", "crystal": {"formula": "Pd2Al3", "structure": "D513", "space group": "P-3m1 (164)", "r²SCAN conventional cell's edges in Å, and its angles": [4.218, 4.218, 5.162, 90.0, 90.0, 119.999]}, "method": "Plane-wave PAW DFT in our DFT code, in a periodic cell of 135 sites, at the perfect crystal's lattice at 0 K, with no spin–orbit coupling or zero-point energy. The learned potential PET-MAD proposed the starting structures, and gives none of the values. Structures and vibrations are r²SCAN's, without spin, with 0.25 eV of Gaussian smearing and k-points about 0.25 Å⁻¹ apart. Energies are single points on an interpolated mesh that is three times as fine, extrapolated from 0.15 eV of smearing to none, each with a search for lower electronic and magnetic states at 0.41 Å⁻¹. PBEsol and RPBE take those structures, scaled to their own volumes of the crystal. The smooth cutoff's middle is 390 eV in r²SCAN and 360 eV in the others. Each energy is corrected to zero pressure, by r²SCAN's stress and bulk modulus. The vibrations of form 2, form 5 and the saddle of hop 10 were run separately, in 48 minutes on an H100, and aren't among its listed runs.", "lab_check": "This method missed its lab check. The main method differed from the measured values of 12 energies of vacancies' formation and migration by 12% on average; 5 elements' activation energies of self-diffusion by 3% on average; 5 elements' diffusion coefficients at high temperatures by a factor of 6.9 on average (all too low); 7 tracers' activation energies in compounds by 27% on average (5 too high); and 4 tracers' diffusion coefficients in compounds by a factor of 110 on average (all too low). Those are in Al, Co, Cu, Mo, MoSi2, Ni2Si, Ni3Al, NiAl, TiAl and W, and we found no firm value for Ru, Rh or Ir. Only the compounds' tracers were outside our limits. Compounds were taken as exactly stoichiometric, though a slight excess of one element can move their energies by more than these misses.", "our_tests": "In r²SCAN, in five or six crystals of high symmetry, cells of over twice the size moved 24 single defects' formation energies by 2% on average (0.13 eV at most), and 10 vacancies' barriers by 2% (0.08 eV). One of those cells' 9 searches for an interstitial missed its lowest form, by 0.2 eV. Denser k-points moved such energies by under 1% on average, and prefactors by up to threefold. A second search, on another potential, repeated 20 of 20 defects' barriers, and VASP's single points differed on 13 by under 1% on average (0.04 eV at most). A search can still miss a lower form or route. ", "about": "As this defect travels it carries 1 Al atom with it and 2 Pd atoms the other way. A migration barrier is the highest saddle of the lowest route found on which the defect advances without end, over the lowest form that has the same atoms, which needn't lie on that route. How much it carries depends on its number too, so the activation energy adds its formation energy, with atoms taken from or given to the bulk. That is an effective energy at 300 °C, with the chemical potentials that the bulk's single defects set at the exact composition. Rates are from classical harmonic transition-state theory, with the forms in equilibrium with each other, and are poor for barriers under about 0.15 eV. All methods use r²SCAN's vibrations of all the free atoms, in which any mode under 1.0 THz counts as that, but for a saddle's unstable one. Diffusion is that of a walk on the listed hops. A hop with no prefactor of its own takes that of r²SCAN's limiting one, and a form with no vibrations of its own takes the entropy of r²SCAN's lowest. The walk's count of parallel paths can be threefold off. The temperatures stand for a working chip, an accelerated test and the hottest step in making its wiring, at zero pressure. The current's force isn't calculated here. Lengths are in Å, volumes in Å³, charges in e and moments in μB. Directions have three indices. Bader charges are rough, and are left out where the program found their basins unstable.", "search": {"about": "The potential tried hops of near atoms of either element into an empty site, and of two in a chain where one alone fell back. The defect had to stay within about 5 Å across, with at most three further misplaced atoms or empty sites. It sought no saddle over 7 eV. r²SCAN screened the likely hops by single points, and refined the lowest routes by climbing-image elastic bands.", "on the potential": {"forms": 327, "elastic bands": 746}, "in r²SCAN": {"single points": 48, "relaxations": 20, "elastic bands": 26}}, "effective formation energy of its lowest form, eV": {"r²SCAN": 1.45, "PBEsol": 1.28, "RPBE": 1.19, "spread": "0.26 eV, or 20% of their mean size"}, "binding energy of form 1 against its parts far apart (Pd vacancy and Al on Pd's site), in eV, positive if bound": {"r²SCAN": 0.2, "PBEsol": 0.21, "RPBE": 0.2}, "supercell": [[12.6537, 0.0, 0.0], [-6.3268, 10.9584, 0.0], [0.0, 0.0, 15.4867]], "perfect crystal, in r²SCAN": {"Al": {"mean Bader charge": 1.81, "mean Bader volume": 7.67}, "Pd": {"mean Bader charge": -2.72, "mean Bader volume": 28.27}}, "forms, with energies over each method's lowest": [{"form": 1, "energy, eV": {"r²SCAN": 0.0, "PBEsol": 0.0, "RPBE": 0.0}, "in r²SCAN": {"parts": [{"part": "Pd vacancy", "neighbours": {"Al": "1 at 2.05, 1 at 2.43, 2 at 2.52, 1 at 2.57, 1 at 2.62, 2 at 2.71", "Pd": "3 at 2.92"}, "neighbours in the perfect cell": {"Al": "1 at 2.52, 3 at 2.57, 4 at 2.64", "Pd": "3 at 2.93"}, "neighbours' mean Bader charges": {"Al": 1.56, "Pd": -3.08}}, {"part": "Al on Pd's site", "neighbours": {"Al": "2 at 2.64, 2 at 2.71, 2 at 2.78, 1 at 2.87, 1 at 2.93", "Pd": "2 at 2.68, 1 at 2.86"}, "Bader charge": 0.24, "Bader volume": 16.4}], "the parts' distances from each other, from an antisite's lattice site": [5.13], "structure": {"elements, in order": "Al82Pd52", "positions": [[0.0108, -0.0888, -0.1136], [0.013, 2.4426, 3.3398], [2.236, 1.1443, 1.8646], [0.003, -0.0036, 5.1744], [0.0004, 2.4355, 8.4874], [2.1136, 1.2158, 6.9912], [-0.0019, -0.0035, 10.3226], [-0.0078, 2.4311, 13.5426], [2.1075, 1.1996, 12.1556], [-2.1801, 3.7065, -0.114], [-2.1348, 6.099, 3.3468], [0.0, 5.0171, 1.8647], [-2.1106, 3.657, 5.1749], [-2.1136, 6.0909, 8.5033], [0.0008, 4.8752, 6.9912], [-2.1129, 3.6529, 10.3225], [-2.107, 6.0933, 13.6677], [-0.0159, 4.8788, 12.1557], [-4.2125, 7.3083, -0.0044], [-4.2208, 9.7124, 3.3466], [-2.0991, 8.5285, 1.8274], [-4.2194, 7.3047, 5.1732], [-4.2177, 9.7355, 8.5033], [-2.1061, 8.5249, 6.9937], [-4.2335, 7.2967, 10.3454], [-4.2121, 9.7401, 13.668], [-2.1039, 8.5259, 12.154], [4.2197, -0.002, -0.014], [4.2448, 2.4658, 3.3355], [6.3364, 1.2078, 1.8272], [4.2176, 0.0024, 5.1566], [4.2176, 2.4347, 8.5], [6.3278, 1.2154, 6.9902], [4.2161, 0.0024, 10.3231], [4.2483, 2.3646, 13.6497], [6.3462, 1.1983, 12.1414], [2.4905, 3.8738, -0.3268], [2.1484, 6.0961, 3.3354], [4.2196, 4.8718, 1.7611], [2.1181, 3.658, 5.1709], [2.1083, 6.0881, 8.4994], [4.2167, 4.8696, 6.9927], [2.1099, 3.6535, 10.3087], [2.0646, 6.1499, 13.6493], [4.1644, 4.8404, 12.2474], [-0.001, 7.3081, -0.0135], [0.0023, 9.7421, 3.3379], [2.105, 8.537, 1.8275], [0.002, 7.3041, 5.1566], [-0.0055, 9.7379, 8.4981], [2.1074, 8.5253, 6.99], [0.0009, 7.3032, 10.3223], [0.01, 9.7463, 13.6641], [2.102, 8.5496, 12.1414], [8.445, 0.0051, -0.0221], [8.4224, 2.4499, 3.3365], [10.4867, 1.1832, 1.8408], [8.4427, 0.004, 5.1537], [8.4351, 2.4339, 8.4964], [10.5458, 1.2183, 6.9858], [8.4378, 0.0013, 10.3095], [8.433, 2.4301, 13.6595], [10.5323, 1.2103, 12.1528], [6.2699, 3.6827, 0.051], [6.3149, 6.0811, 3.33], [8.4369, 4.8721, 1.8299], [6.3255, 3.6558, 5.1665], [6.3189, 6.0836, 8.5074], [8.4333, 4.8714, 6.9967], [6.3207, 3.6481, 10.3206], [6.3096, 6.0785, 13.6679], [8.4398, 4.8692, 12.1502], [4.2158, 7.2404, 0.0534], [4.224, 9.7217, 3.3365], [6.3291, 8.5225, 1.8298], [4.2199, 7.3029, 5.1668], [4.2164, 9.741, 8.4962], [6.3266, 8.5207, 6.9963], [4.2105, 7.3027, 10.3203], [4.212, 9.7402, 13.6597], [6.3276, 8.5274, 12.1501], [0.1092, 2.4978, 0.6955], [2.1041, 1.224, 4.3438], [0.0035, 2.4369, 5.9778], [2.1132, 1.2148, 9.513], [0.002, 2.4364, 11.0966], [2.0409, 1.323, 14.741], [-2.1087, 6.0857, 0.8082], [0.003, 4.8627, 4.3442], [-2.1067, 6.0879, 5.9767], [-0.0004, 4.8755, 9.5129], [-2.1099, 6.0873, 11.1463], [0.0574, 4.7588, 14.7411], [-4.2191, 9.7415, 0.8082], [-2.1079, 8.5235, 4.3511], [-4.2167, 9.7429, 5.9765], [-2.1153, 8.5198, 9.5222], [-4.2191, 9.7405, 11.1464], [-2.1049, 8.5254, 14.6748], [4.2295, 2.4312, 0.8027], [6.3304, 1.2202, 4.3525], [4.2173, 2.4322, 5.9736], [6.3232, 1.2183, 9.5152], [4.2153, 2.4367, 11.1535], [6.3321, 1.2432, 14.667], [2.1108, 6.1007, 0.8031], [4.2198, 4.8714, 4.34], [2.1061, 6.089, 5.973], [4.2111, 4.8665, 9.5261], [2.1085, 6.0856, 11.1524], [0.009, 9.7461, 0.8072], [2.113, 8.5251, 4.3525], [0.001, 9.7415, 5.9738], [2.1077, 8.5201, 9.5149], [-0.002, 9.7397, 11.1361], [2.1341, 8.5146, 14.6674], [8.4453, 2.4387, 0.8096], [10.5622, 1.2279, 4.3318], [8.4429, 2.4339, 5.9713], [10.5428, 1.2165, 9.5065], [8.4364, 2.4331, 11.1406], [10.6282, 1.2657, 14.7256], [6.3264, 6.0871, 0.799], [8.4327, 4.8722, 4.3537], [6.3274, 6.0884, 5.9798], [8.4259, 4.8711, 9.5226], [6.293, 6.0688, 11.1661], [8.3821, 4.8717, 14.664], [4.2255, 9.7469, 0.8099], [6.327, 8.5195, 4.3533], [4.2205, 9.7477, 5.971], [6.3224, 8.5145, 9.5223], [4.2164, 9.7424, 11.1405], [6.3012, 8.4764, 14.6643]]}}}, {"form": 2, "energy, eV": {"r²SCAN": 0.14, "PBEsol": 0.16, "RPBE": 0.14}, "in r²SCAN": {"parts": ["Pd vacancy", "Al on Pd's site"], "the parts' distances from each other, from an antisite's lattice site": [4.3], "its vibrations' entropy over form 1's, with thermal expansion, in k": 0.2, "its share of these defects at 300 °C": 0.05}}, {"form": 3, "energy, eV": {"r²SCAN": 0.15, "PBEsol": 0.15, "RPBE": 0.13}, "in r²SCAN": {"parts": ["Pd vacancy", "Al on Pd's site"], "the parts' distances from each other, from an antisite's lattice site": [5.16]}}, {"form": 4, "energy, eV": {"r²SCAN": 0.16, "PBEsol": 0.17, "RPBE": 0.16}, "in r²SCAN": {"parts": ["Pd vacancy", "Al on Pd's site"], "the parts' distances from each other, from an antisite's lattice site": [5.16]}}, {"form": 5, "energy, eV": {"r²SCAN": 0.16, "PBEsol": 0.17, "RPBE": 0.16}, "in r²SCAN": {"parts": ["Pd vacancy", "Al on Pd's site"], "the parts' distances from each other, from an antisite's lattice site": [4.22], "its vibrations' entropy over form 1's, with thermal expansion, in k": 0.3, "its share of these defects at 300 °C": 0.09}}, {"form": 6, "energy, eV": {"r²SCAN": 0.26, "PBEsol": 0.27, "RPBE": 0.24}, "in r²SCAN": {"parts": ["Pd vacancy", "Al on Pd's site"], "the parts' distances from each other, from an antisite's lattice site": [2.93]}}, {"form": 7, "energy, eV": {"r²SCAN": 0.36, "PBEsol": 0.46, "RPBE": 0.3}, "in r²SCAN": {"parts": [{"part": "Al vacancy", "site's multiplicity and symmetry": "1, -3m."}, "Al on Pd's site", "Al on Pd's site"], "the parts' distances from each other, from an antisite's lattice site": [2.57, 2.57, 5.13]}}, {"form": 8, "energy, eV": {"r²SCAN": 0.78, "PBEsol": 0.91, "RPBE": 0.68}, "in r²SCAN": {"parts": [{"part": "Al vacancy", "site's multiplicity and symmetry": "1, -3m."}, "Al on Pd's site", "Al on Pd's site"], "the parts' distances from each other, from an antisite's lattice site": [2.57, 2.57, 2.93]}}, {"form": 9, "energy, eV": {"r²SCAN": 0.88, "PBEsol": 0.78, "RPBE": 0.77}, "in r²SCAN": {"parts": ["Pd vacancy", "Pd vacancy", {"part": "Al interstitial", "neighbours": {"Al": "2 at 2.67, 2 at 2.68, 2 at 2.70, 2 at 2.84", "Pd": "2 at 2.81, 2 at 2.87"}}], "the parts' distances from each other": [4.3, 3.09, 3.09]}}, {"form": 10, "energy, eV": {"r²SCAN": 0.98, "PBEsol": 0.86, "RPBE": 0.84}, "in r²SCAN": {"parts": ["Pd vacancy", "Pd vacancy", "Al on Pd's site", {"part": "Pd interstitial", "neighbours": {"Al": "1 at 2.58, 1 at 2.60, 1 at 2.63, 2 at 2.65, 2 at 2.67, 1 at 2.72, 1 at 2.88", "Pd": "1 at 2.97, 1 at 2.99, 1 at 3.03"}}], "the parts' distances from each other, from an antisite's lattice site": [4.3, 4.22, 3.0, 4.3, 3.03, 2.94]}}, {"form": 11, "energy, eV": {"r²SCAN": 1.06, "PBEsol": 1.15, "RPBE": 0.95}, "in r²SCAN": {"parts": [{"part": "Al vacancy", "site's multiplicity and symmetry": "2, 3m."}, "Al on Pd's site", "Al on Pd's site"], "the parts' distances from each other, from an antisite's lattice site": [2.52, 2.64, 5.16]}}, {"form": 12, "energy, eV": {"r²SCAN": 1.14, "PBEsol": 0.96, "RPBE": 0.99}, "in r²SCAN": {"parts": ["Pd vacancy", "Pd vacancy", {"part": "Al interstitial", "neighbours": {"Al": "1 at 2.64, 2 at 2.68, 2 at 2.73, 1 at 2.75, 1 at 2.84, 1 at 2.94", "Pd": "1 at 2.77, 2 at 2.80, 1 at 3.03, 2 at 3.12"}}], "the parts' distances from each other": [4.3, 3.98, 7.14]}}, {"form": 13, "energy, eV": {"r²SCAN": 1.14, "PBEsol": 0.98, "RPBE": 1.0}, "in r²SCAN": {"parts": ["Pd vacancy", "Pd vacancy", {"part": "Al interstitial", "neighbours": {"Al": "1 at 2.64, 2 at 2.67, 2 at 2.73, 1 at 2.75, 1 at 2.82, 1 at 2.91", "Pd": "1 at 2.69, 2 at 2.76, 2 at 3.13"}}], "the parts' distances from each other": [5.16, 3.2, 3.95]}}, {"form": 14, "energy, eV": {"r²SCAN": 1.17, "PBEsol": 1.05, "RPBE": 0.98}, "in r²SCAN": {"parts": ["Pd vacancy", "Pd vacancy", "Al on Pd's site", {"part": "Pd interstitial", "neighbours": {"Al": "1 at 2.57, 1 at 2.59, 5 at 2.64, 1 at 2.68", "Pd": "1 at 2.95, 3 at 2.97 to 2.99"}}], "the parts' distances from each other, from an antisite's lattice site": [4.3, 5.16, 3.02, 2.93, 3.0, 4.18]}}, {"form": 15, "energy, eV": {"r²SCAN": 1.27, "PBEsol": 1.18, "RPBE": 1.06}, "in r²SCAN": {"parts": [{"part": "Al vacancy", "site's multiplicity and symmetry": "1, -3m."}, "Pd vacancy", "Al on Pd's site", "Al on Pd's site", {"part": "Pd interstitial", "neighbours": {"Al": "2 at 2.61, 2 at 2.64, 2 at 2.67, 3 at 2.70", "Pd": "1 at 2.97, 2 at 2.99"}}], "the parts' distances from each other, from an antisite's lattice site": [4.99, 2.57, 2.57, 2.56, 4.3, 4.3, 3.02, 4.22, 3.0, 3.0]}}, {"form": 16, "energy, eV": {"r²SCAN": 1.34, "PBEsol": 1.09, "RPBE": 1.12}, "in r²SCAN": {"parts": ["Pd vacancy", "Pd vacancy", {"part": "Al interstitial", "neighbours": {"Al": "5 at 2.71, 2 at 2.81, 1 at 2.97", "Pd": "2 at 2.73, 1 at 2.80, 1 at 2.98, 2 at 3.21"}}], "the parts' distances from each other": [2.93, 4.98, 3.88]}}, {"form": 17, "energy, eV": {"r²SCAN": 1.39, "PBEsol": 1.17, "RPBE": 1.14}, "in r²SCAN": {"parts": ["Pd vacancy", "Pd vacancy", "Al on Pd's site", {"part": "Pd interstitial", "neighbours": {"Al": "1 at 2.60, 1 at 2.64, 3 at 2.66, 1 at 2.72, 2 at 2.75, 1 at 2.82", "Pd": "1 at 2.94, 1 at 3.03, 1 at 3.09, 1 at 3.12"}}], "the parts' distances from each other, from an antisite's lattice site": [2.93, 4.22, 2.93, 5.13, 4.08, 2.89]}}, {"form": 18, "energy, eV": {"r²SCAN": 1.55, "PBEsol": 1.4, "RPBE": 1.33}, "in r²SCAN": {"parts": ["Pd vacancy", "Pd vacancy", "Al on Pd's site", {"part": "Pd interstitial", "neighbours": {"Al": "3 at 2.62, 1 at 2.64, 3 at 2.68, 1 at 2.77, 1 at 2.86", "Pd": "2 at 2.98, 1 at 3.01, 1 at 3.10"}}], "the parts' distances from each other, from an antisite's lattice site": [5.13, 2.93, 4.07, 4.22, 3.01, 2.88]}}, {"form": 19, "energy, eV": {"r²SCAN": 1.74, "PBEsol": 1.65, "RPBE": 1.49}, "in r²SCAN": {"parts": [{"part": "Al vacancy", "site's multiplicity and symmetry": "1, -3m."}, "Pd vacancy", "Al on Pd's site", "Al on Pd's site", {"part": "Pd interstitial", "neighbours": {"Al": "1 at 2.61, 2 at 2.65, 3 at 2.67, 2 at 2.72, 1 at 2.76", "Pd": "1 at 2.98, 2 at 3.02, 1 at 3.07"}}], "the parts' distances from each other, from an antisite's lattice site": [2.57, 2.57, 2.57, 2.51, 5.13, 2.93, 4.1, 4.22, 2.99, 2.93]}}], "hops, with energies likewise": [{"hop": 1, "from form": 6, "to form": 8, "moves": ["Al goes 2.19 Å, from Al's site to Pd's site"], "saddle, eV": {"r²SCAN": 0.91, "PBEsol": 0.95, "RPBE": 0.76}}, {"hop": 2, "from form": 3, "to form": 11, "moves": ["Al goes 2.17 Å along about ⟨001⟩, from Al's site to Pd's site"], "saddle, eV": {"r²SCAN": 1.2, "PBEsol": 1.18, "RPBE": 0.98}}, {"hop": 3, "from form": 4, "to form": 11, "moves": ["Al goes 2.12 Å along about ⟨001⟩, from Al's site to Pd's site"], "saddle, eV": {"r²SCAN": 1.24, "PBEsol": 1.27, "RPBE": 1.11}}, {"hop": 4, "from form": 2, "to form": 12, "moves": ["Al goes 2.23 Å along about ⟨001⟩, from Al's site to off the sites", "Al goes 2.19 Å, from Pd's site to Al's site"], "saddle, eV": {"r²SCAN": 1.34, "PBEsol": 1.11, "RPBE": 1.08}}, {"hop": 5, "from form": 10, "to form": 15, "moves": ["Al goes 1.85 Å, from Al's site to Pd's site"], "saddle, eV": {"r²SCAN": 1.39, "PBEsol": 1.23, "RPBE": 1.15}}, {"hop": 6, "from form": 9, "to form": 12, "moves": ["Al goes 2.14 Å, from off the sites to Al's site", "Al goes 2.11 Å along about ⟨001⟩, from Al's site to off the sites"], "saddle, eV": {"r²SCAN": 1.45, "PBEsol": 1.24, "RPBE": 1.21}}, {"hop": 7, "from form": 4, "to form": 13, "moves": ["Al goes 3.23 Å along about ⟨12-1⟩, from Pd's site to off the sites", "Al swings aside and back"], "saddle, eV": {"r²SCAN": 1.77, "PBEsol": 1.53, "RPBE": 1.5}}, {"hop": 8, "from form": 17, "to form": 19, "moves": ["Al goes 1.91 Å, from Al's site to Pd's site"], "saddle, eV": {"r²SCAN": 1.82, "PBEsol": 1.63, "RPBE": 1.53}}, {"hop": 9, "from form": 18, "to form": 19, "moves": ["Al goes 1.94 Å, from Al's site to Pd's site"], "saddle, eV": {"r²SCAN": 1.81, "PBEsol": 1.66, "RPBE": 1.56}}, {"hop": 10, "from form": 17, "to form": 7, "moves": ["Pd goes 2.92 Å along about ⟨211⟩, from off the sites to Pd's site", "Al goes 1.59 Å, from Al's site to Pd's site"], "saddle, eV": {"r²SCAN": 1.92, "PBEsol": 1.83, "RPBE": 1.6}, "r²SCAN Vineyard prefactor from form 1, THz": 53.0}, {"hop": 11, "from form": 2, "to form": 10, "moves": ["Pd goes 2.97 Å along about ⟨-111⟩, from Pd's site to off the sites"], "saddle, eV": {"r²SCAN": 1.99, "PBEsol": 1.86, "RPBE": 1.69}, "r²SCAN Vineyard prefactor from form 1, THz": 33.0}, {"hop": 12, "from form": 6, "to form": 16, "moves": ["Al goes 2.35 Å along about ⟨2-21⟩, from Pd's site to Al's site", "Al goes 2.34 Å along about ⟨2-21⟩, from Al's site to off the sites"], "saddle, eV": {"r²SCAN": 2.04, "PBEsol": 1.77, "RPBE": 1.65}}, {"hop": 13, "from form": 18, "to form": 6, "moves": ["Pd goes 3.0 Å along about ⟨211⟩, from off the sites to Pd's site"], "saddle, eV": {"r²SCAN": 2.03, "PBEsol": 1.91, "RPBE": 1.74}, "r²SCAN Vineyard prefactor from form 1, THz": 28.0}, {"hop": 14, "from form": 6, "to form": 16, "moves": ["Al goes 2.43 Å, from Pd's site to Al's site", "Al goes 2.4 Å, from Al's site to off the sites"], "saddle, eV": {"r²SCAN": 2.11, "PBEsol": 1.86, "RPBE": 1.77}}, {"hop": 15, "from form": 3, "to form": 14, "moves": ["Pd goes 2.98 Å along about ⟨12-1⟩, from Pd's site to off the sites"], "saddle, eV": {"r²SCAN": 2.17, "PBEsol": 2.04, "RPBE": 1.83}}, {"hop": 16, "from form": 14, "to form": 6, "moves": ["Pd goes 3.03 Å along about ⟨211⟩, from off the sites to Pd's site"], "saddle, eV": {"r²SCAN": 2.39, "PBEsol": 2.27, "RPBE": 2.04}}, {"hop": 17, "from form": 4, "to form": 2, "moves": ["Pd goes 2.91 Å along about ⟨-111⟩, from Pd's site to Pd's site"], "saddle, eV": {"r²SCAN": 2.65, "PBEsol": 2.59, "RPBE": 2.3}, "r²SCAN Vineyard prefactor from form 1, THz": 14.0}], "directions": {"in the basal plane": {"the hops in one period of r²SCAN's route, each in some orientation and sense": [11, 5, 5, 11, 4, 6, 6, 4, 11, 5, 5, 11, 4, 6, 6, 4], "limiting hop": {"r²SCAN": 11, "PBEsol": 11, "RPBE": 11}, "migration barrier, eV": {"r²SCAN": 1.99, "PBEsol": 1.86, "RPBE": 1.69, "spread": "0.30 eV, or 16% of their mean size"}, "form 1 isn't on this route, whose barrier from its own lowest form is, in eV": {"r²SCAN": 1.85, "PBEsol": 1.7, "RPBE": 1.55}, "activation energy, with its formation, eV": {"r²SCAN": 3.44, "PBEsol": 3.14, "RPBE": 2.88, "spread": "0.56 eV, or 18% of their mean size"}, "r²SCAN migration volume": 2.4, "rates": {"r²SCAN unstable mode, i THz": 1.9, "r²SCAN Vineyard prefactor from form 1, in the fixed cell, THz": 33.0, "prefactor with thermal expansion, as used, THz": 74.0, "log10 of the passages over one such saddle each way, per second, over the number of defects in the lowest form": {"100 °C": {"r²SCAN": -13.0, "PBEsol": -11.2, "RPBE": -9.0, "spread": 4.0}, "300 °C": {"r²SCAN": -3.6, "PBEsol": -2.5, "RPBE": -1.0, "spread": 2.6}, "400 °C": {"r²SCAN": -1.0, "PBEsol": 0.0, "RPBE": 1.2, "spread": 2.2}}}, "log10 of the defect's own diffusion coefficient at 300 °C, in cm²/s": {"r²SCAN": -19.4, "PBEsol": -18.2, "RPBE": -16.7}, "limiting saddle, in r²SCAN": {"moving atoms": [{"element": "Pd", "off the straight line": 0.45, "neighbours": {"Al": "1 at 2.43, 1 at 2.44, 1 at 2.47, 1 at 2.53, 1 at 2.70", "Pd": "1 at 2.97, 1 at 2.99"}}], "structure": {"elements, in order": "Al82Pd52", "positions": [[-0.0546, -0.0337, -0.8934], [-0.0165, 2.4531, 3.367], [2.2999, 1.3629, 2.1796], [0.0488, 0.0192, 5.2703], [0.0197, 2.4226, 8.483], [2.1254, 1.2191, 6.9151], [0.0075, -0.0027, 10.3229], [-0.0137, 2.5475, 13.56], [2.1087, 1.1974, 12.1694], [-2.1446, 3.6825, -0.0503], [-2.1125, 6.0774, 3.356], [-0.0025, 4.9142, 1.843], [-2.1074, 3.6557, 5.1924], [-2.1054, 6.0931, 8.4966], [0.0078, 4.8737, 6.983], [-2.1097, 3.6531, 10.3219], [-2.1058, 6.0897, 13.6685], [0.0044, 4.9091, 12.1447], [-4.2085, 7.3699, -0.0227], [-4.2141, 9.711, 3.3358], [-2.039, 8.4752, 1.8248], [-4.2211, 7.3033, 5.175], [-4.2114, 9.7571, 8.4958], [-2.1126, 8.5319, 6.9839], [-4.2136, 7.3097, 10.3364], [-4.1212, 9.6978, 13.7126], [-2.093, 8.5175, 12.1531], [4.1418, -0.0264, -0.0352], [4.3632, 2.5106, 3.3792], [6.3544, 1.2063, 1.8355], [4.1254, 0.0647, 5.1347], [4.2063, 2.425, 8.5046], [6.3283, 1.2069, 6.9999], [4.2136, -0.0013, 10.3222], [4.2225, 2.4288, 13.6803], [6.3181, 1.2102, 12.1622], [2.179, 3.6871, -0.06], [2.127, 6.0997, 3.3396], [4.2412, 4.8898, 1.8324], [2.1229, 3.5361, 5.1267], [2.1095, 6.0827, 8.4917], [4.2094, 4.8734, 7.0035], [2.1113, 3.6479, 10.3226], [2.1218, 6.0876, 13.6682], [4.22, 4.8639, 12.1595], [0.0093, 7.2963, 0.0077], [0.0254, 9.7457, 3.3441], [2.1298, 8.5438, 1.823], [-0.0085, 7.3083, 5.1491], [-0.0051, 9.7392, 8.4912], [2.0966, 8.5149, 6.9821], [0.0003, 7.3046, 10.2975], [0.0046, 9.7418, 13.666], [2.0737, 8.5051, 12.1358], [8.4405, -0.0144, 0.0157], [8.4181, 2.4425, 3.3654], [10.4269, 1.1657, 1.8772], [8.4453, -0.0008, 5.1712], [8.4353, 2.4341, 8.5064], [10.5371, 1.215, 7.002], [8.4333, -0.0036, 10.3189], [8.4017, 2.4452, 13.6606], [10.5357, 1.2121, 12.1506], [6.3218, 3.641, 0.0243], [6.3323, 6.0533, 3.3755], [8.4363, 4.8635, 1.8454], [6.3467, 3.6552, 5.2122], [6.3284, 6.0855, 8.515], [8.444, 4.8733, 7.0042], [6.3246, 3.6517, 10.3347], [6.3338, 6.089, 13.6593], [8.4398, 4.8725, 12.1606], [4.2137, 7.3094, 0.0201], [4.2058, 9.7293, 3.3575], [6.2082, 8.3641, 1.8908], [4.2252, 7.3028, 5.1691], [4.22, 9.7383, 8.4992], [6.3339, 8.5104, 7.0115], [4.2185, 7.3047, 10.3298], [4.095, 9.6691, 13.6362], [6.3442, 8.5415, 12.1644], [0.0571, 2.18, 0.752], [0.0083, 2.4309, 5.9695], [2.1129, 1.2173, 9.505], [0.0006, 2.4398, 11.1056], [2.0645, 1.2513, 14.7291], [-2.1214, 6.0824, 0.8243], [0.0233, 4.8516, 4.3433], [-2.1024, 6.0991, 5.969], [0.0021, 4.8719, 9.5052], [-2.1026, 6.0853, 11.1474], [0.0073, 4.8177, 14.7263], [-5.5566, 10.6093, 1.3845], [-2.1283, 8.5616, 4.319], [-4.2162, 9.7436, 5.9674], [-2.1035, 8.5196, 9.515], [-4.206, 9.739, 11.1489], [-2.0977, 8.5152, 14.7024], [4.2148, 2.404, 0.8482], [6.3252, 1.2054, 4.3708], [4.2316, 2.4436, 5.9851], [6.3255, 1.2171, 9.5232], [4.214, 2.4295, 11.156], [6.3248, 1.2136, 14.6882], [2.1113, 6.0774, 0.8188], [4.2074, 4.8636, 4.3652], [2.1057, 6.0726, 5.9648], [4.2158, 4.8678, 9.5266], [2.1071, 6.0857, 11.1457], [4.2487, 4.8794, 14.6814], [-0.0288, 9.7546, 0.8182], [2.1092, 8.5199, 4.3532], [-0.0204, 9.7421, 5.9659], [2.1076, 8.5171, 9.507], [-0.0011, 9.7387, 11.1413], [2.0983, 8.5122, 14.6854], [8.4447, 2.4347, 0.8255], [10.5806, 1.2101, 4.3608], [8.4492, 2.4279, 5.9863], [10.5446, 1.2152, 9.5185], [8.4334, 2.4337, 11.1437], [10.546, 1.2802, 14.6939], [6.3566, 6.0898, 0.8214], [8.4433, 4.8674, 4.3702], [6.3243, 6.0794, 6.0008], [8.4388, 4.8704, 9.5216], [6.3303, 6.0908, 11.1451], [8.4201, 4.8782, 14.6823], [4.2862, 9.7813, 0.8156], [6.3286, 8.5388, 4.3844], [4.2202, 9.7369, 5.9841], [6.3287, 8.5245, 9.5294], [4.2112, 9.7377, 11.1382], [6.3463, 8.5004, 14.6866]]}}}, "along c": {"the hops in one period of r²SCAN's route, each in some orientation and sense": [17, 4, 6, 6, 4, 17, 3, 2, 15, 16, 12, 14, 16, 15, 2, 3], "limiting hop": {"r²SCAN": 17, "PBEsol": 17, "RPBE": 17}, "migration barrier, eV": {"r²SCAN": 2.65, "PBEsol": 2.59, "RPBE": 2.3, "spread": "0.35 eV, or 14% of their mean size"}, "form 1 isn't on this route, whose barrier from its own lowest form is, in eV": {"r²SCAN": 2.5, "PBEsol": 2.44, "RPBE": 2.17}, "activation energy, with its formation, eV": {"r²SCAN": 4.1, "PBEsol": 3.87, "RPBE": 3.48, "spread": "0.61 eV, or 16% of their mean size"}, "r²SCAN migration volume": 8.5, "rates": {"r²SCAN unstable mode, i THz": 3.6, "r²SCAN Vineyard prefactor from form 1, in the fixed cell, THz": 14.0, "prefactor with thermal expansion, as used, THz": 270.0, "log10 of the passages over one such saddle each way, per second, over the number of defects in the lowest form": {"100 °C": {"r²SCAN": -21.3, "PBEsol": -20.6, "RPBE": -16.6, "spread": 4.7}, "300 °C": {"r²SCAN": -8.8, "PBEsol": -8.4, "RPBE": -5.8, "spread": 3.0}, "400 °C": {"r²SCAN": -5.4, "PBEsol": -5.0, "RPBE": -2.8, "spread": 2.6}}}, "log10 of the defect's own diffusion coefficient at 300 °C, in cm²/s": {"r²SCAN": -24.1, "PBEsol": -23.6, "RPBE": -21.0}, "limiting saddle, in r²SCAN": {"moving atoms": [{"element": "Pd", "off the straight line": 0.02, "neighbours": {"Al": "2 at 2.34, 2 at 2.43"}}], "structure": {"elements, in order": "Al82Pd52", "positions": [[-0.0112, -0.1046, -0.1338], [-0.1768, 2.5373, 3.2099], [2.1151, 1.2142, 2.01], [-0.1136, -0.2005, 5.1801], [0.0623, 2.399, 8.3909], [2.3153, 1.0984, 7.1208], [0.0112, -0.0065, 10.3243], [-0.0079, 2.4397, 13.537], [2.1245, 1.2086, 12.177], [-2.2067, 3.7093, -0.1216], [-2.1317, 6.1153, 3.3467], [-0.0062, 5.0079, 1.8482], [-2.0725, 3.6318, 5.1367], [-2.1138, 6.091, 8.5007], [0.0161, 4.9148, 6.9758], [-2.0971, 3.6459, 10.3218], [-2.116, 6.1074, 13.6581], [0.0033, 4.8753, 12.1408], [-4.2173, 7.329, 0.035], [-4.2278, 9.6463, 3.3566], [-2.0947, 8.5241, 1.8267], [-4.1993, 7.2913, 5.2116], [-4.222, 9.69, 8.5219], [-2.1082, 8.5148, 6.9887], [-4.2129, 7.3012, 10.3377], [-4.2076, 9.7408, 13.6802], [-2.1011, 8.5257, 12.1535], [4.193, 0.0145, -0.0027], [4.295, 2.4909, 3.3566], [6.3333, 1.2047, 1.8267], [4.1736, 0.0255, 5.1762], [4.2598, 2.4642, 8.5218], [6.3345, 1.2211, 6.9887], [4.2201, -0.0013, 10.3177], [4.2232, 2.4263, 13.6801], [6.3286, 1.2095, 12.1535], [2.1941, 3.715, -0.1343], [2.1421, 6.129, 3.3352], [4.2244, 4.9016, 1.8242], [2.2261, 3.8516, 5.1771], [2.1265, 6.1038, 8.5053], [4.2389, 4.8947, 7.0032], [2.1201, 3.6464, 10.3243], [2.1032, 6.1051, 13.6541], [4.2189, 4.8641, 12.1506], [-0.0041, 7.3068, -0.0226], [-0.005, 9.7436, 3.337], [2.0851, 8.5372, 1.8203], [-0.0156, 7.3139, 5.1268], [-0.0122, 9.7478, 8.4976], [2.0716, 8.5447, 7.0088], [0.0027, 7.2892, 10.3001], [-0.0093, 9.7462, 13.661], [2.0987, 8.5292, 12.1481], [8.4328, 0.003, -0.0228], [8.4008, 2.4413, 3.3467], [10.4227, 1.1543, 1.8484], [8.4209, 0.0094, 5.1263], [8.4308, 2.438, 8.5008], [10.5142, 1.1818, 6.9758], [8.4514, 0.0058, 10.3001], [8.4154, 2.4317, 13.6581], [10.5421, 1.2122, 12.1409], [6.307, 3.6406, 0.0351], [6.3624, 6.0676, 3.321], [8.4429, 4.8664, 1.8284], [6.3485, 3.6437, 5.2121], [6.346, 6.0767, 8.5051], [8.4469, 4.8641, 6.9947], [6.3331, 3.6507, 10.3379], [6.3285, 6.0871, 13.6352], [8.4422, 4.8667, 12.1452], [4.2093, 7.3107, 0.007], [4.1996, 9.692, 3.3354], [6.3032, 8.5021, 1.8242], [4.2187, 7.3051, 5.175], [4.2129, 9.7176, 8.5053], [6.3164, 8.4921, 7.0033], [4.2164, 7.3065, 10.3341], [4.2003, 9.7374, 13.6542], [6.3328, 8.5256, 12.1506], [0.0002, 2.4352, 0.6796], [1.0616, 1.8226, 5.1754], [2.1202, 1.2112, 9.5534], [0.0032, 2.4333, 11.0913], [2.0259, 1.2657, 14.7436], [-2.1125, 6.0902, 0.8106], [0.0209, 4.8282, 4.3597], [-2.0841, 6.054, 5.9731], [0.0145, 4.8401, 9.4672], [-2.0926, 6.0776, 11.1363], [-0.0072, 4.7919, 14.7192], [-4.2406, 9.7878, 0.8659], [-2.1244, 8.547, 4.3567], [-4.2355, 9.7775, 5.9597], [-2.1048, 8.5171, 9.5189], [-4.211, 9.7345, 11.1595], [-2.1225, 8.536, 14.6867], [4.1659, 2.4313, 0.8659], [6.2985, 1.219, 4.3567], [4.177, 2.4318, 5.9594], [6.3342, 1.217, 9.5188], [4.2268, 2.4324, 11.1594], [6.309, 1.223, 14.6867], [2.1062, 6.0909, 0.8095], [4.2837, 4.8976, 4.3431], [2.0974, 6.1555, 5.9877], [4.2213, 4.8751, 9.521], [2.1035, 6.0811, 11.1391], [4.2495, 4.8889, 14.6655], [-0.012, 9.7478, 0.8119], [2.0991, 8.529, 4.3451], [-0.0101, 9.7467, 5.972], [2.1024, 8.5269, 9.5301], [0.0005, 9.7405, 11.1383], [2.1031, 8.5267, 14.668], [8.4322, 2.4371, 0.8107], [10.5918, 1.2208, 4.3599], [8.4778, 2.4307, 5.9731], [10.5782, 1.2201, 9.4673], [8.453, 2.4262, 11.1364], [10.6092, 1.2631, 14.7193], [6.3316, 6.0853, 0.7995], [8.4443, 4.8654, 4.3541], [6.3386, 6.0812, 5.9884], [8.4479, 4.8634, 9.515], [6.3304, 6.086, 11.1279], [8.3959, 4.8935, 14.6622], [4.214, 9.7418, 0.8097], [6.3362, 8.4529, 4.3433], [4.1535, 9.7167, 5.9878], [6.3245, 8.5178, 9.521], [4.2211, 9.749, 11.1391], [6.3266, 8.4868, 14.6655]]}}}}, "for reference, copper's vacancy, calculated alike": {"migration barrier, eV": {"r²SCAN": 0.81, "PBEsol": 0.82, "RPBE": 0.69}, "activation energy, with its formation, eV": {"r²SCAN": 1.96, "PBEsol": 2.07, "RPBE": 1.68}}, "doubts": ["Some of these results are doubtful; see the notes after them."], "notes_on_the_results": {"doubts": ["The potential's search left paths untried or unsettled that might be lower."]}, "run_times": ["r²SCAN relaxation of the crystal, and its stresses in each functional, in our DFT code (5 atoms): 66 s on 16 vCPUs (AMD EPYC).", "r²SCAN relaxation in our DFT code (135 atoms): 10 s on one H200.", "r²SCAN single point, with a search for lower electronic states, in our DFT code (135 atoms): 18 s on one H200.", "PBEsol single point, with a search for lower electronic states, in our DFT code (135 atoms): 13 s on one H200.", "RPBE single point, with a search for lower electronic states, in our DFT code (135 atoms): 13 s on one H200.", "r²SCAN vibrations in our DFT code, 2 runs (135 atoms): 12 to 13 s each on one H200.", "search for forms and paths on a learned potential (134 atoms): 6,706 s on 16 vCPUs (AMD EPYC).", "r²SCAN single points on proposed structures in our DFT code, 8 runs (134 atoms): 170 to 544 s each on 16 vCPUs (AMD EPYC, Intel Xeon, Intel Xeon 6975P-C).", "r²SCAN relaxation in our DFT code, 17 runs (134 atoms): 9 to 17 s each on one H100.", "r²SCAN climbing-image elastic band in our DFT code, 24 runs (134 atoms): 19 to 50 s each on one H100.", "r²SCAN climbing-image elastic band in our DFT code, 2 runs (134 atoms): 693 to 726 s each on 16 vCPUs (Intel Xeon, Intel Xeon 6975P-C).", "r²SCAN relaxation in our DFT code, 3 runs (134 atoms): 90 to 113 s each on 16 vCPUs (AMD EPYC 9755, Intel Xeon 6975P-C, Intel Xeon Platinum 8488C).", "r²SCAN single point, with a search for lower electronic states, in our DFT code, 36 runs (134 atoms): 223 to 1,207 s each on 16 vCPUs (AMD EPYC, AMD EPYC 9755, AMD EPYC 9R45, Intel Xeon, Intel Xeon 6975P-C, Intel Xeon Platinum 8259CL).", "PBEsol single point, with a search for lower electronic states, in our DFT code, 36 runs (134 atoms): 114 to 444 s each on 16 vCPUs (AMD EPYC, AMD EPYC 9755, Intel Xeon, Intel Xeon 6975P-C, Intel Xeon Platinum 8259CL, Intel Xeon Platinum 8488C).", "RPBE single point, with a search for lower electronic states, in our DFT code, 36 runs (134 atoms): 120 to 400 s each on 16 vCPUs (AMD EPYC, AMD EPYC 9755, AMD EPYC 9R45, Intel Xeon, Intel Xeon 6975P-C, Intel Xeon Platinum 8559C).", "r²SCAN vibrations, for some of the atoms, in our DFT code, 20 runs (134 atoms): 2,886 to 6,505 s each on 16 vCPUs (AMD EPYC, AMD EPYC 9R45, Intel Xeon, Intel Xeon 6975P-C).", "r²SCAN vibrations, for some of the atoms, in our DFT code, 10 runs (134 atoms): 108 to 131 s each on one H100."]}